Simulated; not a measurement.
{"series": "Guests on sites of Al at the top of the slip by [0 0 1] on (1 1 0) in B2 RuAl", "what_changes": "the guest", "about": "These values are gathered from the members' own records, and the series may have further members that aren't given here. A pair of members is compared in the methods that have both. The methods disagree on it if two put it in opposite orders, each by more than any stated margin, and it's otherwise too close to tell if one is within that margin. Signs are counted likewise. A percentage is null where the mean size is within the margin. Agreement between methods doesn't show that they're right.", "quantities": [{"quantity": "the segregation energy on the site nearest the fault's middle, in eV", "methods_and_checks": ["Each energy is against a site far from the fault, and is negative where the fault binds the guest. r²SCAN relaxed a member in the DFT code, with plane waves and PAW, and any other functional is a single point on that structure, scaled to its own volume but for HSE06 and TASK. These segregation energies haven't been checked against measurements."], "members": [{"member": "Mg on a site of Al", "note": "r²SCAN gave the host's atoms moments of up to 0.44 μB, though it isn't a magnet, and magnetised the fault even without a guest. It tends to overstate metals' magnetism. This is the straight path's top. Without a guest, a path that relaxes sideways is 9% lower in r²SCAN.", "r2SCAN": -0.148, "PBEsol": -0.165, "RPBE": -0.151}, {"member": "Si on a site of Al", "note": "r²SCAN gave the host's atoms moments of up to 0.39 μB, though it isn't a magnet, and magnetised the fault even without a guest. It tends to overstate metals' magnetism. This is the straight path's top. Without a guest, a path that relaxes sideways is 9% lower in r²SCAN.", "r2SCAN": -0.21, "PBEsol": -0.217, "RPBE": -0.238}, {"member": "Sc on a site of Al", "note": "r²SCAN gave the host's atoms moments of up to 0.39 μB, though it isn't a magnet, and magnetised the fault even without a guest. It tends to overstate metals' magnetism. This is the straight path's top. Without a guest, a path that relaxes sideways is 9% lower in r²SCAN.", "r2SCAN": 0.091, "PBEsol": 0.03, "RPBE": 0.031}, {"member": "Ti on a site of Al", "note": "The two farthest sites differ by 0.027 eV, or 5% of the largest energy near the fault, so the reference is that uncertain. r²SCAN gave the host's atoms moments of up to 0.4 μB, though it isn't a magnet, and magnetised the fault even without a guest. It tends to overstate metals' magnetism. This is the straight path's top. Without a guest, a path that relaxes sideways is 9% lower in r²SCAN.", "r2SCAN": 0.567, "PBEsol": 0.483, "RPBE": 0.479}, {"member": "V on a site of Al", "note": "The two farthest sites differ by 0.031 eV, or 5% of the largest energy near the fault, so the reference is that uncertain. r²SCAN gave the host's atoms moments of up to 0.39 μB, though it isn't a magnet, and magnetised the fault even without a guest. It tends to overstate metals' magnetism. This is the straight path's top. Without a guest, a path that relaxes sideways is 9% lower in r²SCAN.", "r2SCAN": 0.622, "PBEsol": 0.44, "RPBE": 0.446}, {"member": "Cr on a site of Al", "note": "The two farthest sites differ by 0.039 eV, or 8% of the largest energy near the fault, so the reference is that uncertain. The guest's moment differs by over 1 μB between sites, so their energies are of unlike magnetic states. In PBEsol the largest moments at the main sites are 0, 0, 1.2 and 0 μB, unlike r²SCAN's, so its energies are of another magnetic state. r²SCAN gave the host's atoms moments of up to 0.39 μB, though it isn't a magnet, and magnetised the fault even without a guest. It tends to overstate metals' magnetism. This is the straight path's top. Without a guest, a path that relaxes sideways is 9% lower in r²SCAN.", "r2SCAN": 0.49, "PBEsol": 0.174, "RPBE": 0.206}, {"member": "Mn on a site of Al", "note": "The two farthest sites differ by 0.032 eV, or 4% of the largest energy near the fault, so the reference is that uncertain. r²SCAN gave the host's atoms moments of up to 0.54 μB, though it isn't a magnet, and magnetised the fault even without a guest. It tends to overstate metals' magnetism. This is the straight path's top. Without a guest, a path that relaxes sideways is 9% lower in r²SCAN.", "r2SCAN": 0.733, "PBEsol": 0.695, "RPBE": 0.646}, {"member": "Fe on a site of Al", "note": "r²SCAN gave the host's atoms moments of up to 0.69 μB, though it isn't a magnet, and magnetised the fault even without a guest. It tends to overstate metals' magnetism. This is the straight path's top. Without a guest, a path that relaxes sideways is 9% lower in r²SCAN.", "r2SCAN": 0.569, "PBEsol": 0.639, "RPBE": 0.578}, {"member": "Co on a site of Al", "note": "The two farthest sites differ by 0.038 eV, or 8% of the largest energy near the fault, so the reference is that uncertain. In PBEsol the largest moments at the main sites are 1.3, 1.79, 1.21 and 1.28 μB, unlike r²SCAN's, so its energies are of another magnetic state. r²SCAN gave the host's atoms moments of up to 0.75 μB, though it isn't a magnet, and magnetised the fault even without a guest. It tends to overstate metals' magnetism. This is the straight path's top. Without a guest, a path that relaxes sideways is 9% lower in r²SCAN.", "r2SCAN": 0.461, "PBEsol": 0.493, "RPBE": 0.403}, {"member": "Ni on a site of Al", "note": "The two farthest sites differ by 0.028 eV, or 5% of the largest energy near the fault, so the reference is that uncertain. In PBEsol the largest moments at the main sites are 0, 0, 0 and 0 μB, unlike r²SCAN's, so its energies are of another magnetic state. In RPBE the largest moments at the main sites are 0, 0, 0 and 0 μB, unlike r²SCAN's, so its energies are of another magnetic state. r²SCAN gave the host's atoms moments of up to 0.68 μB, though it isn't a magnet, and magnetised the fault even without a guest. It tends to overstate metals' magnetism. This is the straight path's top. Without a guest, a path that relaxes sideways is 9% lower in r²SCAN.", "r2SCAN": 0.619, "PBEsol": 0.601, "RPBE": 0.566}, {"member": "Cu on a site of Al", "note": "r²SCAN gave the host's atoms moments of up to 0.5 μB, though it isn't a magnet, and magnetised the fault even without a guest. It tends to overstate metals' magnetism. This is the straight path's top. Without a guest, a path that relaxes sideways is 9% lower in r²SCAN.", "r2SCAN": 0.344, "PBEsol": 0.294, "RPBE": 0.254}, {"member": "Ga on a site of Al", "note": "r²SCAN gave the host's atoms moments of up to 0.41 μB, though it isn't a magnet, and magnetised the fault even without a guest. It tends to overstate metals' magnetism. This is the straight path's top. Without a guest, a path that relaxes sideways is 9% lower in r²SCAN.", "r2SCAN": -0.134, "PBEsol": -0.127, "RPBE": -0.136}, {"member": "Ge on a site of Al", "note": "r²SCAN gave the host's atoms moments of up to 0.4 μB, though it isn't a magnet, and magnetised the fault even without a guest. It tends to overstate metals' magnetism. This is the straight path's top. Without a guest, a path that relaxes sideways is 9% lower in r²SCAN.", "r2SCAN": -0.2, "PBEsol": -0.191, "RPBE": -0.209}, {"member": "Zr on a site of Al", "note": "The two farthest sites differ by 0.048 eV, or 18% of the largest energy near the fault, so the reference is that uncertain. r²SCAN gave the host's atoms moments of up to 0.39 μB, though it isn't a magnet, and magnetised the fault even without a guest. It tends to overstate metals' magnetism. This is the straight path's top. Without a guest, a path that relaxes sideways is 9% lower in r²SCAN.", "r2SCAN": 0.271, "PBEsol": 0.165, "RPBE": 0.19}, {"member": "Nb on a site of Al", "note": "The two farthest sites differ by 0.052 eV, or 6% of the largest energy near the fault, so the reference is that uncertain. r²SCAN gave the host's atoms moments of up to 0.39 μB, though it isn't a magnet, and magnetised the fault even without a guest. It tends to overstate metals' magnetism. This is the straight path's top. Without a guest, a path that relaxes sideways is 9% lower in r²SCAN.", "r2SCAN": 0.853, "PBEsol": 0.677, "RPBE": 0.676}, {"member": "Mo on a site of Al", "note": "The two farthest sites differ by 0.058 eV, or 6% of the largest energy near the fault, so the reference is that uncertain. r²SCAN gave the host's atoms moments of up to 0.39 μB, though it isn't a magnet, and magnetised the fault even without a guest. It tends to overstate metals' magnetism. This is the straight path's top. Without a guest, a path that relaxes sideways is 9% lower in r²SCAN.", "r2SCAN": 1.009, "PBEsol": 0.787, "RPBE": 0.754}, {"member": "Ru on a site of Al", "note": "The two farthest sites differ by 0.057 eV, or 6% of the largest energy near the fault, so the reference is that uncertain. r²SCAN gave the host's atoms moments of up to 0.52 μB, though it isn't a magnet, and magnetised the fault even without a guest. It tends to overstate metals' magnetism. This is the straight path's top. Without a guest, a path that relaxes sideways is 9% lower in r²SCAN.", "r2SCAN": 0.943, "PBEsol": 0.745, "RPBE": 0.73}, {"member": "Pd on a site of Al", "note": "The two farthest sites differ by 0.057 eV, or 8% of the largest energy near the fault, so the reference is that uncertain. r²SCAN gave the host's atoms moments of up to 0.39 μB, though it isn't a magnet, and magnetised the fault even without a guest. It tends to overstate metals' magnetism. This is the straight path's top. Without a guest, a path that relaxes sideways is 9% lower in r²SCAN.", "r2SCAN": 0.729, "PBEsol": 0.599, "RPBE": 0.521}, {"member": "Hf on a site of Al", "note": "The two farthest sites differ by 0.045 eV, or 11% of the largest energy near the fault, so the reference is that uncertain. r²SCAN gave the host's atoms moments of up to 0.39 μB, though it isn't a magnet, and magnetised the fault even without a guest. It tends to overstate metals' magnetism. This is the straight path's top. Without a guest, a path that relaxes sideways is 9% lower in r²SCAN.", "r2SCAN": 0.402, "PBEsol": 0.27, "RPBE": 0.278}, {"member": "Ta on a site of Al", "note": "The two farthest sites differ by 0.052 eV, or 6% of the largest energy near the fault, so the reference is that uncertain. r²SCAN gave the host's atoms moments of up to 0.39 μB, though it isn't a magnet, and magnetised the fault even without a guest. It tends to overstate metals' magnetism. This is the straight path's top. Without a guest, a path that relaxes sideways is 9% lower in r²SCAN.", "r2SCAN": 0.911, "PBEsol": 0.723, "RPBE": 0.719}, {"member": "W on a site of Al", "note": "The two farthest sites differ by 0.059 eV, or 5% of the largest energy near the fault, so the reference is that uncertain. r²SCAN gave the host's atoms moments of up to 0.39 μB, though it isn't a magnet, and magnetised the fault even without a guest. It tends to overstate metals' magnetism. This is the straight path's top. Without a guest, a path that relaxes sideways is 9% lower in r²SCAN.", "r2SCAN": 1.101, "PBEsol": 0.873, "RPBE": 0.839}, {"member": "Pt on a site of Al", "note": "The two farthest sites differ by 0.065 eV, or 8% of the largest energy near the fault, so the reference is that uncertain. r²SCAN gave the host's atoms moments of up to 0.39 μB, though it isn't a magnet, and magnetised the fault even without a guest. It tends to overstate metals' magnetism. This is the straight path's top. Without a guest, a path that relaxes sideways is 9% lower in r²SCAN.", "r2SCAN": 0.846, "PBEsol": 0.677, "RPBE": 0.622}], "agreement": {"margin": 0.01, "all methods": {"on_each_member's_sign": {"agree": 22, "disagree": 0}, "on_each_pair's_order": {"agree": 212, "disagree": 12, "too_close_to_tell": 7}}, "PBEsol against r2SCAN": {"on_each_member's_sign": {"agree": 22, "disagree": 0}, "on_each_pair's_order": {"agree": 212, "disagree": 11, "too_close_to_tell": 8}, "mean_difference": -0.1, "mean_absolute_difference_as_percent_of_the_mean_size": 19.9, "mean_absolute_difference_in_changes_between_members_as_percent_of_their_mean_size": 25.2}, "RPBE against r2SCAN": {"on_each_member's_sign": {"agree": 22, "disagree": 0}, "on_each_pair's_order": {"agree": 217, "disagree": 9, "too_close_to_tell": 5}, "mean_difference": -0.121, "mean_absolute_difference_as_percent_of_the_mean_size": 21.9, "mean_absolute_difference_in_changes_between_members_as_percent_of_their_mean_size": 23.5}}}, {"quantity": "the segregation energy on the next site, 3.1 Å from the fault's middle, in eV", "methods_and_checks": ["Each energy is against a site far from the fault, and is negative where the fault binds the guest. r²SCAN relaxed a member in the DFT code, with plane waves and PAW, and any other functional is a single point on that structure, scaled to its own volume but for HSE06 and TASK. These segregation energies haven't been checked against measurements."], "members": [{"member": "Mg on a site of Al", "note": "r²SCAN gave the host's atoms moments of up to 0.44 μB, though it isn't a magnet, and magnetised the fault even without a guest. It tends to overstate metals' magnetism. This is the straight path's top. Without a guest, a path that relaxes sideways is 9% lower in r²SCAN.", "r2SCAN": -0.189, "PBEsol": -0.169, "RPBE": -0.164}, {"member": "Si on a site of Al", "note": "r²SCAN gave the host's atoms moments of up to 0.39 μB, though it isn't a magnet, and magnetised the fault even without a guest. It tends to overstate metals' magnetism. This is the straight path's top. Without a guest, a path that relaxes sideways is 9% lower in r²SCAN.", "r2SCAN": 0.248, "PBEsol": 0.206, "RPBE": 0.203}, {"member": "Sc on a site of Al", "note": "r²SCAN gave the host's atoms moments of up to 0.39 μB, though it isn't a magnet, and magnetised the fault even without a guest. It tends to overstate metals' magnetism. This is the straight path's top. Without a guest, a path that relaxes sideways is 9% lower in r²SCAN.", "r2SCAN": -0.113, "PBEsol": -0.1, "RPBE": -0.099}, {"member": "Ti on a site of Al", "note": "The two farthest sites differ by 0.027 eV, or 5% of the largest energy near the fault, so the reference is that uncertain. r²SCAN gave the host's atoms moments of up to 0.4 μB, though it isn't a magnet, and magnetised the fault even without a guest. It tends to overstate metals' magnetism. This is the straight path's top. Without a guest, a path that relaxes sideways is 9% lower in r²SCAN.", "r2SCAN": 0.041, "PBEsol": 0.022, "RPBE": 0.016}, {"member": "V on a site of Al", "note": "The two farthest sites differ by 0.031 eV, or 5% of the largest energy near the fault, so the reference is that uncertain. r²SCAN gave the host's atoms moments of up to 0.39 μB, though it isn't a magnet, and magnetised the fault even without a guest. It tends to overstate metals' magnetism. This is the straight path's top. Without a guest, a path that relaxes sideways is 9% lower in r²SCAN.", "r2SCAN": 0.174, "PBEsol": 0.124, "RPBE": 0.112}, {"member": "Cr on a site of Al", "note": "The two farthest sites differ by 0.039 eV, or 8% of the largest energy near the fault, so the reference is that uncertain. The guest's moment differs by over 1 μB between sites, so their energies are of unlike magnetic states. In PBEsol the largest moments at the main sites are 0, 0, 1.2 and 0 μB, unlike r²SCAN's, so its energies are of another magnetic state. r²SCAN gave the host's atoms moments of up to 0.39 μB, though it isn't a magnet, and magnetised the fault even without a guest. It tends to overstate metals' magnetism. This is the straight path's top. Without a guest, a path that relaxes sideways is 9% lower in r²SCAN.", "r2SCAN": 0.108, "PBEsol": 0.285, "RPBE": 0.194}, {"member": "Mn on a site of Al", "note": "The two farthest sites differ by 0.032 eV, or 4% of the largest energy near the fault, so the reference is that uncertain. r²SCAN gave the host's atoms moments of up to 0.54 μB, though it isn't a magnet, and magnetised the fault even without a guest. It tends to overstate metals' magnetism. This is the straight path's top. Without a guest, a path that relaxes sideways is 9% lower in r²SCAN.", "r2SCAN": 0.058, "PBEsol": 0.046, "RPBE": 0.026}, {"member": "Fe on a site of Al", "note": "r²SCAN gave the host's atoms moments of up to 0.69 μB, though it isn't a magnet, and magnetised the fault even without a guest. It tends to overstate metals' magnetism. This is the straight path's top. Without a guest, a path that relaxes sideways is 9% lower in r²SCAN.", "r2SCAN": 0.145, "PBEsol": 0.11, "RPBE": 0.082}, {"member": "Co on a site of Al", "note": "The two farthest sites differ by 0.038 eV, or 8% of the largest energy near the fault, so the reference is that uncertain. In PBEsol the largest moments at the main sites are 1.3, 1.79, 1.21 and 1.28 μB, unlike r²SCAN's, so its energies are of another magnetic state. r²SCAN gave the host's atoms moments of up to 0.75 μB, though it isn't a magnet, and magnetised the fault even without a guest. It tends to overstate metals' magnetism. This is the straight path's top. Without a guest, a path that relaxes sideways is 9% lower in r²SCAN.", "r2SCAN": 0.13, "PBEsol": 0.072, "RPBE": 0.074}, {"member": "Ni on a site of Al", "note": "The two farthest sites differ by 0.028 eV, or 5% of the largest energy near the fault, so the reference is that uncertain. In PBEsol the largest moments at the main sites are 0, 0, 0 and 0 μB, unlike r²SCAN's, so its energies are of another magnetic state. In RPBE the largest moments at the main sites are 0, 0, 0 and 0 μB, unlike r²SCAN's, so its energies are of another magnetic state. r²SCAN gave the host's atoms moments of up to 0.68 μB, though it isn't a magnet, and magnetised the fault even without a guest. It tends to overstate metals' magnetism. This is the straight path's top. Without a guest, a path that relaxes sideways is 9% lower in r²SCAN.", "r2SCAN": 0.085, "PBEsol": -0.005, "RPBE": -0.017}, {"member": "Cu on a site of Al", "note": "r²SCAN gave the host's atoms moments of up to 0.5 μB, though it isn't a magnet, and magnetised the fault even without a guest. It tends to overstate metals' magnetism. This is the straight path's top. Without a guest, a path that relaxes sideways is 9% lower in r²SCAN.", "r2SCAN": 0.012, "PBEsol": -0.036, "RPBE": -0.053}, {"member": "Ga on a site of Al", "note": "r²SCAN gave the host's atoms moments of up to 0.41 μB, though it isn't a magnet, and magnetised the fault even without a guest. It tends to overstate metals' magnetism. This is the straight path's top. Without a guest, a path that relaxes sideways is 9% lower in r²SCAN.", "r2SCAN": 0.034, "PBEsol": 0.031, "RPBE": 0.02}, {"member": "Ge on a site of Al", "note": "r²SCAN gave the host's atoms moments of up to 0.4 μB, though it isn't a magnet, and magnetised the fault even without a guest. It tends to overstate metals' magnetism. This is the straight path's top. Without a guest, a path that relaxes sideways is 9% lower in r²SCAN.", "r2SCAN": 0.194, "PBEsol": 0.167, "RPBE": 0.155}, {"member": "Zr on a site of Al", "note": "The two farthest sites differ by 0.048 eV, or 18% of the largest energy near the fault, so the reference is that uncertain. r²SCAN gave the host's atoms moments of up to 0.39 μB, though it isn't a magnet, and magnetised the fault even without a guest. It tends to overstate metals' magnetism. This is the straight path's top. Without a guest, a path that relaxes sideways is 9% lower in r²SCAN.", "r2SCAN": 0.002, "PBEsol": -0.006, "RPBE": -0.009}, {"member": "Nb on a site of Al", "note": "The two farthest sites differ by 0.052 eV, or 6% of the largest energy near the fault, so the reference is that uncertain. r²SCAN gave the host's atoms moments of up to 0.39 μB, though it isn't a magnet, and magnetised the fault even without a guest. It tends to overstate metals' magnetism. This is the straight path's top. Without a guest, a path that relaxes sideways is 9% lower in r²SCAN.", "r2SCAN": 0.142, "PBEsol": 0.098, "RPBE": 0.091}, {"member": "Mo on a site of Al", "note": "The two farthest sites differ by 0.058 eV, or 6% of the largest energy near the fault, so the reference is that uncertain. r²SCAN gave the host's atoms moments of up to 0.39 μB, though it isn't a magnet, and magnetised the fault even without a guest. It tends to overstate metals' magnetism. This is the straight path's top. Without a guest, a path that relaxes sideways is 9% lower in r²SCAN.", "r2SCAN": 0.264, "PBEsol": 0.188, "RPBE": 0.177}, {"member": "Ru on a site of Al", "note": "The two farthest sites differ by 0.057 eV, or 6% of the largest energy near the fault, so the reference is that uncertain. r²SCAN gave the host's atoms moments of up to 0.52 μB, though it isn't a magnet, and magnetised the fault even without a guest. It tends to overstate metals' magnetism. This is the straight path's top. Without a guest, a path that relaxes sideways is 9% lower in r²SCAN.", "r2SCAN": 0.123, "PBEsol": 0.047, "RPBE": 0.042}, {"member": "Pd on a site of Al", "note": "The two farthest sites differ by 0.057 eV, or 8% of the largest energy near the fault, so the reference is that uncertain. r²SCAN gave the host's atoms moments of up to 0.39 μB, though it isn't a magnet, and magnetised the fault even without a guest. It tends to overstate metals' magnetism. This is the straight path's top. Without a guest, a path that relaxes sideways is 9% lower in r²SCAN.", "r2SCAN": -0.083, "PBEsol": -0.167, "RPBE": -0.164}, {"member": "Hf on a site of Al", "note": "The two farthest sites differ by 0.045 eV, or 11% of the largest energy near the fault, so the reference is that uncertain. r²SCAN gave the host's atoms moments of up to 0.39 μB, though it isn't a magnet, and magnetised the fault even without a guest. It tends to overstate metals' magnetism. This is the straight path's top. Without a guest, a path that relaxes sideways is 9% lower in r²SCAN.", "r2SCAN": 0.003, "PBEsol": -0.006, "RPBE": -0.009}, {"member": "Ta on a site of Al", "note": "The two farthest sites differ by 0.052 eV, or 6% of the largest energy near the fault, so the reference is that uncertain. r²SCAN gave the host's atoms moments of up to 0.39 μB, though it isn't a magnet, and magnetised the fault even without a guest. It tends to overstate metals' magnetism. This is the straight path's top. Without a guest, a path that relaxes sideways is 9% lower in r²SCAN.", "r2SCAN": 0.145, "PBEsol": 0.101, "RPBE": 0.094}, {"member": "W on a site of Al", "note": "The two farthest sites differ by 0.059 eV, or 5% of the largest energy near the fault, so the reference is that uncertain. r²SCAN gave the host's atoms moments of up to 0.39 μB, though it isn't a magnet, and magnetised the fault even without a guest. It tends to overstate metals' magnetism. This is the straight path's top. Without a guest, a path that relaxes sideways is 9% lower in r²SCAN.", "r2SCAN": 0.278, "PBEsol": 0.198, "RPBE": 0.189}, {"member": "Pt on a site of Al", "note": "The two farthest sites differ by 0.065 eV, or 8% of the largest energy near the fault, so the reference is that uncertain. r²SCAN gave the host's atoms moments of up to 0.39 μB, though it isn't a magnet, and magnetised the fault even without a guest. It tends to overstate metals' magnetism. This is the straight path's top. Without a guest, a path that relaxes sideways is 9% lower in r²SCAN.", "r2SCAN": -0.097, "PBEsol": -0.192, "RPBE": -0.18}], "agreement": {"margin": 0.01, "all methods": {"on_each_member's_sign": {"agree": 18, "disagree": 2, "too_close_to_tell": 2}, "on_each_pair's_order": {"agree": 197, "disagree": 18, "too_close_to_tell": 16}}, "PBEsol against r2SCAN": {"on_each_member's_sign": {"agree": 18, "disagree": 1, "too_close_to_tell": 3}, "on_each_pair's_order": {"agree": 200, "disagree": 17, "too_close_to_tell": 14}, "mean_difference": -0.0314, "mean_absolute_difference_as_percent_of_the_mean_size": 41.6, "mean_absolute_difference_in_changes_between_members_as_percent_of_their_mean_size": 38.9}, "RPBE against r2SCAN": {"on_each_member's_sign": {"agree": 18, "disagree": 2, "too_close_to_tell": 2}, "on_each_pair's_order": {"agree": 199, "disagree": 16, "too_close_to_tell": 16}, "mean_difference": -0.042, "mean_absolute_difference_as_percent_of_the_mean_size": 44.0, "mean_absolute_difference_in_changes_between_members_as_percent_of_their_mean_size": 33.7}}}]}